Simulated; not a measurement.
{"property": "how strain changes a point defect's energies", "host": "crystalline InGaZnO4 with Ga and Zn ordered", "formula": "InGaZnO4", "defect": "Rh on a site of Ga", "symbol": "Rh_Ga", "method": "Plane-wave PAW DFT, in a supercell of 168 sites with one k-point away from Γ, Gaussian smearing of 0.01 eV and no symmetry, at 0 K and without vibrations, dispersion or spin–orbit coupling. Each charge starts from its own lowest site, structure and spin, which a search of many sites, rebonded shapes and random moves had found in r²SCAN and HSE06, without strain. HSE06 relaxed the atoms to 0.005 eV/Å without strain, and to 0.01 at each strain of the series. DD-r²SCAN and r²SCAN each moved the atoms again, without strain. Each method has its own lattice and elastic constants, and its cutoff's middle is 510 eV in HSE06, 570 eV in DD-r²SCAN and 570 eV in r²SCAN. DD-r²SCAN is a dielectric-dependent global hybrid on r²SCAN, whose 24.7% of exact exchange is the inverse of r²SCAN's optical permittivity. Each relaxed cell was searched for lower electronic states, with an open shell's net spin held. A strained one starts from the unstrained structure and magnetic order, so another form may come lower under strain. Dipoles come from the stress less the perfect supercell's, averaged over the defect's own symmetry. Charged formation energies have Kumagai and Oba's correction, with r²SCAN's static permittivity and its slope in the strain. Their dipoles take the band edge's own slope, in place of the program's estimated offset.", "known_error": "Against measurements, and as a share of their mean size, HSE06 missed the volumes of 12 dopants in Si, Ge, GaAs and diamond by 20% on average, the pressure shifts of 16 levels in Si, Ge, GaAs and InP by 19%, and the traceless dipoles of 6 defects in Si and diamond by 26%, with every clear sign right. Most of those levels' shifts are largely the band's own. No other host was checked, and so no oxide or nitride.", "definitions": "Strain and stress are positive in tension. The conventional cell's a lies along x and its b in the plane of x and y, and tensors are listed as xx, yy, zz, yz, xz and xy. The elastic dipole is minus the formation energy's slope in the strain, with the atoms' chemical potentials fixed. The relaxation volume is that energy's slope in the pressure, where 1 Å³ is 6.24 meV/GPa. It's the crystal's change of volume at a fixed number of sites. An atom's listed neighbours are only its nearest, and may leave out bonds that are over about a tenth longer. A charged defect's values depend on where its electrons go, and have the Fermi level tied to the valence band's top unless they name the conduction band. Where a strain splits either edge, dipoles and slopes take its mean, while the series takes the highest valence state and the lowest conduction one. Under biaxial strain the crystal is a film on the named plane with a free face, and under uniaxial stress a bar along the named direction with free sides, both by linear elasticity. The values hold only for the printed form and its copies under the host's symmetry. Any form on an unlike site or along an unlike bond wasn't strained, though it can lie close in energy and have slopes of the other sign.", "notes": ["By the search it can also take the charge -1, at which it wasn't strained.", "All the methods share a supercell and k-point that needn't have the host's symmetry. Where an unpaired electron has nearly equal orbitals to choose from, that can pick one or turn the dipole."], "host_crystal": {"space_group": "P2/m", "a_b_c_Å": {"HSE06": [5.751, 3.292, 8.862], "DD-r²SCAN": [5.718, 3.272, 8.774], "r²SCAN": [5.758, 3.296, 8.828]}, "β_in_HSE06_degrees": 103.1, "volume_per_atom_Å3": {"HSE06": 11.67, "DD-r²SCAN": 11.42, "r²SCAN": 11.65}, "bulk_modulus_GPa": {"HSE06": 171, "DD-r²SCAN": 189, "r²SCAN": 176}, "elastic_constants_in_HSE06_GPa": {"C11": 278, "C12": 146, "C13": 133, "C15": 8, "C22": 283, "C23": 132, "C25": -10, "C33": 206, "C35": 2, "C44": 73, "C46": -11, "C55": 71, "C66": 66}, "band_gap_eV": {"HSE06": 3.03, "DD-r²SCAN": 4.2, "r²SCAN": 1.79}, "gap_under_pressure_meV_per_GPa": {"HSE06": 23.1, "DD-r²SCAN": 23.0, "r²SCAN": 19.7}, "dipole_to_add_per_unit_charge_for_the_conduction_band_in_HSE06_eV": [6.1, 8.3, 1.0, 0.0, 0.0, 0.0]}, "states": [{"charge": 2, "net_spin_μB": 0, "structure_in_HSE06": {"point_group_within_0.1_Å": "m", "in_words": "One Rh has 5 O at 1.78 to 2.05 Å, and lies on a site of Ga, which in the perfect crystal has 5 neighbours at a mean 1.95 Å.", "nearest_atoms_Å": ["Rh 0.00 0.00 0.00", "O -1.78 0.01 -0.12", "O 0.88 1.59 -0.14", "O 0.89 -1.59 -0.12", "O 0.01 0.00 1.97", "O -0.06 0.00 -2.05"]}, "Bader_charges_and_volumes_in_HSE06": "Rh +1.81 e and 11.5 Å³; the perfect host's Ga +1.99 e and 8.0 Å³; the perfect host's In +1.98 e and 11.6 Å³; the perfect host's O -1.33 e and 13.1 Å³; the perfect host's Zn +1.35 e and 9.8 Å³", "elastic_dipole_eV": {"HSE06": [8.0, 4.4, 11.6, 0.0, 0.2, 0.0], "DD-r²SCAN": [8.2, 4.6, 13.1, 0.0, 0.1, 0.0], "r²SCAN": [7.9, 5.1, 12.8, 0.0, -0.2, 0.0]}, "relaxation_volume_Å3": {"HSE06": 8.4, "DD-r²SCAN": 8.2, "r²SCAN": 8.6}, "relaxation_volume_with_the_Fermi_level_at_the_conduction_band_Å3": {"HSE06": 15.8, "DD-r²SCAN": 15.6, "r²SCAN": 15.0}, "slopes_of_the_formation_energy": {"meV_per_%_of_biaxial_strain": {"(0 0 1)": {"HSE06": 25, "DD-r²SCAN": 32, "r²SCAN": 28}}, "meV_per_%_of_strain_under_uniaxial_stress": {"[1 0 0]": {"HSE06": -14, "DD-r²SCAN": -13, "r²SCAN": -10}}}}, {"charge": 1, "net_spin_μB": 1, "structure_in_HSE06": {"point_group_within_0.04_Å": "m", "in_words": "One Rh has 5 O at 1.86 to 2.05 Å, and lies on a site of Ga, which in the perfect crystal has 5 neighbours at a mean 1.95 Å. The largest moments, in μB, are 0.64 on Rh and 0.10 on O.", "nearest_atoms_Å": ["Rh 0.00 0.00 0.00", "O -1.84 0.01 -0.21", "O 0.78 1.76 -0.15", "O 0.79 -1.75 -0.14", "O -0.04 0.00 1.99", "O -0.07 0.00 -2.05"]}, "Bader_charges_and_volumes_in_HSE06": "Rh +1.64 e and 12.6 Å³", "elastic_dipole_eV": {"HSE06": [2.5, 6.4, 6.7, 0.0, 0.3, 0.0], "DD-r²SCAN": [2.9, 6.9, 7.8, 0.0, 0.3, 0.0], "r²SCAN": [3.1, 7.0, 7.6, 0.0, 0.2, 0.0]}, "relaxation_volume_Å3": {"HSE06": 5.3, "DD-r²SCAN": 5.3, "r²SCAN": 5.7}, "relaxation_volume_with_the_Fermi_level_at_the_conduction_band_Å3": {"HSE06": 8.9, "DD-r²SCAN": 9.0, "r²SCAN": 8.9}, "slopes_of_the_formation_energy": {"meV_per_%_of_biaxial_strain": {"(0 0 1)": {"HSE06": -3, "DD-r²SCAN": -2, "r²SCAN": -7}}, "meV_per_%_of_strain_under_uniaxial_stress": {"[1 0 0]": {"HSE06": 25, "DD-r²SCAN": 27, "r²SCAN": 24}}}}, {"charge": 0, "net_spin_μB": 2, "structure_in_HSE06": {"point_group_within_0.04_Å": "m", "in_words": "One Rh has 5 O at 2.01 to 2.05 Å, and lies on a site of Ga, which in the perfect crystal has 5 neighbours at a mean 1.95 Å. The largest moments, in μB, are 1.46 on Rh, 0.18 on O, 0.13 on O and 0.13 on O.", "nearest_atoms_Å": ["Rh 0.00 0.00 0.00", "O 0.00 0.00 2.01", "O -1.99 0.01 -0.33", "O -0.03 0.00 -2.04", "O 0.98 1.78 -0.21", "O 0.99 -1.78 -0.21"]}, "Bader_charges_and_volumes_in_HSE06": "Rh +1.41 e and 14.1 Å³", "elastic_dipole_eV": {"HSE06": [5.9, 6.9, 3.3, 0.0, 0.3, 0.0], "DD-r²SCAN": [6.5, 7.7, 4.1, 0.0, 0.4, 0.0], "r²SCAN": [6.0, 7.0, 4.0, 0.0, 0.4, 0.0]}, "relaxation_volume_Å3": {"HSE06": 4.5, "DD-r²SCAN": 4.8, "r²SCAN": 4.9}, "slopes_of_the_formation_energy": {"meV_per_%_of_biaxial_strain": {"(0 0 1)": {"HSE06": -86, "DD-r²SCAN": -92, "r²SCAN": -82}}, "meV_per_%_of_strain_under_uniaxial_stress": {"[1 0 0]": {"HSE06": -22, "DD-r²SCAN": -21, "r²SCAN": -19}}}}], "levels": [{"transition": "(+2/+1)", "notes": ["In r²SCAN it lies outside the gap."], "above_the_valence_band_eV": {"HSE06": 0.62, "DD-r²SCAN": 0.94, "r²SCAN": -0.04}, "growth_of_its_distance_from_the_valence_band_meV_per_GPa": {"HSE06": -20, "DD-r²SCAN": -18, "r²SCAN": -18}, "growth_of_its_distance_from_the_conduction_band_meV_per_GPa": {"HSE06": 43, "DD-r²SCAN": 41, "r²SCAN": 38}}, {"transition": "(+1/0)", "above_the_valence_band_eV": {"HSE06": 1.5, "DD-r²SCAN": 1.88, "r²SCAN": 0.81}, "growth_of_its_distance_from_the_valence_band_meV_per_GPa": {"HSE06": -5, "DD-r²SCAN": -4, "r²SCAN": -5}, "growth_of_its_distance_from_the_conduction_band_meV_per_GPa": {"HSE06": 28, "DD-r²SCAN": 27, "r²SCAN": 25}}], "agreement_of_the_methods": "Each of the defect's volumes and slopes has 3 methods. Of the 14 that aren't close to zero, they agree on every sign, and their range is a median 11% of the largest size. They agree on the order of the charges' volumes.", "series_in_HSE06": {"hydrostatic_pressure": {"volume_change_%": [-1.5, 0.0, 1.5], "pressure_GPa": [2.68, 0.0, -2.45], "band_gap_eV": [3.092, 3.032, 2.974], "charge_+2": {"change_in_formation_energy_meV": [136, 0, -131], "the_same_at_the_conduction_band_meV": [255, 0, -248], "mean_distance_from_Rh_to_its_4_nearest_O_Å": [1.846, 1.851, 1.856]}, "charge_+1": {"change_in_formation_energy_meV": [86, 0, -82], "the_same_at_the_conduction_band_meV": [145, 0, -140], "mean_distance_from_Rh_to_its_5_nearest_O_Å": [1.944, 1.951, 1.958]}, "charge_0": {"change_in_formation_energy_meV": [73, 0, -70], "mean_distance_from_Rh_to_its_5_nearest_O_Å": [2.025, 2.034, 2.043]}, "(+2/+1)_above_the_valence_band_eV": [0.566, 0.616, 0.665], "(+1/0)_above_the_valence_band_eV": [1.485, 1.497, 1.509]}, "biaxial_strain_on_(0 0 1)": {"strain_%": [-2.0, -1.0, 0.0, 1.0, 2.0], "stress_GPa": [-5.47, -2.64, 0.0, 2.47, 4.77], "volume_change_per_unit_strain": 0.71, "band_gap_eV": [3.303, 3.166, 3.032, 2.904, 2.783], "rise_of_the_valence_top_beyond_its_mean_slope_meV": [0, 0, 0, -1, -5], "charge_+2": {"change_in_formation_energy_meV": [-52, -21, 0, 10, 5], "the_same_at_the_conduction_band_meV": [489, 246, 0, -247, -494], "mean_distance_from_Rh_to_its_4_nearest_O_Å": [1.85, 1.85, 1.851, 1.852, 1.852]}, "charge_+1": {"change_in_formation_energy_meV": [9, 5, 0, -5, -13], "the_same_at_the_conduction_band_meV": [279, 138, 0, -134, -262], "mean_distance_from_Rh_to_its_5_nearest_O_Å": [1.951, 1.951, 1.951, 1.951, 1.951]}, "charge_0": {"change_in_formation_energy_meV": [197, 92, 0, -79, -143], "mean_distance_from_Rh_to_its_5_nearest_O_Å": [2.029, 2.031, 2.034, 2.036, 2.038]}, "(+2/+1)_above_the_valence_band_eV": [0.677, 0.642, 0.616, 0.601, 0.598], "(+1/0)_above_the_valence_band_eV": [1.686, 1.585, 1.497, 1.424, 1.367]}, "uniaxial_stress_along_[1 0 0]": {"strain_%": [-1.0, 0.0, 1.0], "stress_GPa": [-1.73, 0.0, 1.7], "volume_change_per_unit_strain": 0.24, "band_gap_eV": [3.063, 3.032, 3.002], "charge_+2": {"change_in_formation_energy_meV": [15, 0, -19], "the_same_at_the_conduction_band_meV": [76, 0, -80], "mean_distance_from_Rh_to_its_4_nearest_O_Å": [1.851, 1.851, 1.851]}, "charge_+1": {"change_in_formation_energy_meV": [-25, 0, 23], "the_same_at_the_conduction_band_meV": [5, 0, -8], "mean_distance_from_Rh_to_its_5_nearest_O_Å": [1.951, 1.951, 1.951]}, "charge_0": {"change_in_formation_energy_meV": [21, 0, -22], "mean_distance_from_Rh_to_its_5_nearest_O_Å": [2.033, 2.034, 2.035]}, "(+2/+1)_above_the_valence_band_eV": [0.576, 0.616, 0.658], "(+1/0)_above_the_valence_band_eV": [1.543, 1.497, 1.452]}}, "run_times": ["HSE06 relaxation and search for lower states of the perfect supercell, in the DFT code (168 atoms): 39 s on one H100.", "HSE06 relaxation and search for lower states, in the DFT code, 3 runs (168 atoms): 43 to 57 s each on one H200.", "HSE06 relaxations and searches for lower states under strain of the perfect supercell, in the DFT code, 3 runs (168 atoms): 62 to 110 s each on one H200.", "HSE06 relaxations and searches for lower states under strain, in the DFT code, 3 runs (168 atoms): 253 to 322 s each on one H200.", "DD-r²SCAN relaxation and search for lower states of the perfect supercell, in the DFT code (168 atoms): 48 s on one H200.", "DD-r²SCAN relaxation and search for lower states, in the DFT code, 3 runs (168 atoms): 62 to 79 s each on one H200.", "r²SCAN relaxation and search for lower states of the perfect supercell, in the DFT code (168 atoms): 88 s on 16 vCPUs (AMD EPYC).", "r²SCAN relaxation and search for lower states, in the DFT code, 3 runs (168 atoms): 320 to 371 s each on 16 vCPUs (AMD EPYC)."]}